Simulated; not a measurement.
{"property": "ideal biaxial strength", "host": "LiTaO3", "host_structure": "LiNbO3-type", "load": "biaxial tension in (1 0 -1 0)", "series": ["Ideal strengths of LiNbO3-type LiTaO3", "The ideal strength of LiNbO3-type crystals in biaxial tension in (1 0 -1 0)"], "definition": "The crystal is stretched equally along x and y, in (1 0 -1 0), as in a strained film. It is free along the normal, and its atoms relax. The stress is the mean of xx and yy. The x axis is along [-1 2 -1 0]. The ideal strength is the first peak of the true stress against the engineering strain, along a path that keeps the cell's periodicity and the symmetry that the load leaves. It is an upper bound for a crystal with no defects, and real ones usually fail far below it.", "method": "r²SCAN, PBEsol and RPBE each relaxed the crystal and followed its own path, in VASP 6.6.1 (a patched build), in a cell of 10 atoms with 200 k-points and Gaussian smearing of 0.07 eV. All values are from plane waves to 600 eV and the PAW datasets Li_sv_GW, Ta_sv_GW and O_GW_new. Stresses were corrected for the basis's Pulay stress. An optimiser of ours relaxed whatever the load's symmetry leaves free, until what was left should change the stress by about 1% or 0.02 GPa, though a point, even the peak, can be some 6% high where the crystal is about to give way. The highest point was then nudged, within that symmetry, and relaxed again more tightly. A fall of under 2% or 0.03 GPa isn't counted as a peak. The peak is the highest calculated point, so its strain can be off by half a step, and its stress can be about 2% low. HSE06 is a single point at r²SCAN's peak, on 27 k-points. Its stress is the slope of its energy along that path, with r²SCAN's change to the finer mesh added, so it only estimates its own peak. The runs had no spin. r²SCAN's path was tested near its highest stress, and further back if it was unstable there. The test took the phonons by finite displacements (Phonopy), at the 2 wavevectors of a supercell of 20 atoms with 32 k-points, and long waves in every direction from the elastic constants under that stress. It misses instabilities at other wavevectors, and any that has healed by that strain. Wavevectors are in the conventional cell's reciprocal vectors. Gaps are those on the k-mesh. There is no spin–orbit coupling, zero-point motion or temperature.", "known_errors": "Values of this sort haven't been checked against measurements. In a sample of cases, a finer k-mesh with less smearing moved most peaks by under 1%, but several metals' by up to 7%. Where a curve pauses, the mesh can also decide whether that pause counts as the first peak, and so change the value severalfold. Single points in a second code, our DFT code, on the same structures gave most peak stresses within 2%, and all over 1 GPa within 6%. Where PBEsol's peak was estimated in the same way as HSE06's, as a test, it missed that functional's own by 1% at the median, but by over 10% in a few cases.", "peak_stress_GPa": {"r2SCAN": 13.4, "PBEsol": 12.9, "RPBE": 7.87, "HSE06": 12.2}, "agreement": "The methods span 5.53 GPa, or 48% of their mean size.", "strain_at_the_peak_percent": {"r2SCAN": 8.0, "PBEsol": 8.0, "RPBE": 6.0}, "how_the_path_ends": {"r2SCAN, PBEsol and RPBE": "The stress passes through a smooth peak."}, "earlier_instability": "In r²SCAN the path becomes unstable at about 5.8% strain and 12.6 GPa, which is 94% of its highest stress, by a long elastic wave that runs along about (1, 0, 0) in x, y and z and moves the atoms along (0, -1, -0.2). Beyond that the crystal would leave this path. It may fail there, or turn into a less symmetric form that carries more, which wasn't followed.", "peak_stress_over_modulus_under_this_load_r2SCAN": 0.043, "unstrained_crystal": {"space_group": "R3c (161)", "conventional_cell_to_which_the_indices_refer": {"r2SCAN": {"a_ang": 5.136, "c_ang": 13.798, "gamma": 120.0}, "PBEsol": {"a_ang": 5.143, "c_ang": 13.776, "gamma": 120.0}, "RPBE": {"a_ang": 5.247, "c_ang": 14.043, "gamma": 120.0}}, "modulus_under_this_load_from_the_elastic_constants_r2SCAN_GPa": 314, "the_same_from_a_parabola_through_the_path's_first_three_points_r2SCAN_GPa": 313, "structure_r2SCAN": {"cell_ang": [[0.0, 4.599, 2.965], [2.568, 4.599, -1.483], [-2.568, 4.599, -1.483]], "atoms_ang": ["Li 0.000 3.855 0.000", "Li 0.000 10.754 0.000", "Ta 0.000 -0.057 0.000", "Ta 0.000 6.842 0.000", "O -0.922 5.500 -1.274", "O -0.642 5.500 1.436", "O 1.565 5.500 -0.162", "O 0.642 7.799 -1.529", "O 1.003 7.799 1.321", "O -1.646 7.799 0.208"]}}, "path_r2SCAN": {"columns": ["strain_percent", "stress_GPa", "energy_meV_per_atom", "volume_change_percent", "strain_along_z_percent", "the_Li–O_bond_that_stretches_most_ang", "gap_eV"], "rows": ["0.0 | -0.01 | 0.0 | 0.0 | 0.0 | 2.034 | 4.34", "0.8 | 2.42 | 1.1 | 1.2 | -0.4 | 2.062 | 4.27", "2.0 | 5.78 | 7.5 | 3.0 | -1.0 | 2.112 | 4.19", "4.0 | 10.3 | 29.0 | 6.2 | -1.8 | 2.235 | 4.14", "6.0 | 12.8 | 60.6 | 9.7 | -2.4 | 2.445 | 4.08", "8.0 | 13.4 | 96.8 | 13.3 | -2.9 | 2.723 | 4.13", "9.0 | 13.2 | 115.1 | 15.0 | -3.2 | 2.832 | 4.22", "10.0 | 12.3 | 132.9 | 16.8 | -3.5 | 2.954 | 4.33"]}, "tests_of_stability_r2SCAN": {"columns": ["strain_percent", "lowest_phonon", "stiffness_of_the_softest_long_wave_GPa"], "rows": ["4.0 | 2.27 THz at q = (0.5, 0, -1) | 32.2", "6.0 | 2.03 THz at q = (0.5, 0, -1) | -3.6", "8.0 | 2.02 THz at q = (0.5, 0, -1) | -29.5"]}, "path_PBEsol_strain_percent_and_stress_GPa": "0.0 0.01; 0.8 2.31; 2.0 5.54; 4.0 9.87; 5.0 11.3; 6.0 12.2; 8.0 12.9; 9.0 12.8; 10.0 11.9", "path_RPBE_strain_percent_and_stress_GPa": "0.0 -0.03; 0.8 1.91; 2.0 4.43; 4.0 7.13; 5.0 7.66; 6.0 7.87; 7.0 7.78; 8.0 7.2", "at_the_highest_stress_r2SCAN": {"space_group": "Cc (9)", "stresses_xx_yy_zz_yz_xz_xy_GPa_tension_positive": [10.4, 16.4, 0.02, 0.01, 0.0, 0.0], "bonds_in_the_cell_with_their_lengths_unstrained_and_here_ang": ["2 Li–O: 2.03 to 2.72", "2 Ta–O: 2.07 to 2.38", "2 Ta–O: 2.07 to 2.23", "2 Li–O: 2.03 to 2.17", "2 Li–O: 2.03 to 2.09", "2 Ta–O: 1.92 to 1.92", "2 Li–O: 2.28 to 2.27", "2 Ta–O: 2.07 to 2.05", "2 Ta–O: 1.92 to 1.88", "2 Ta–O: 1.92 to 1.87", "4 Li–O: 2.28 to 2.14"], "structure": {"cell_ang": [[0.0, 5.002, 2.879], [2.773, 4.95, -1.44], [-2.773, 4.95, -1.44]], "atoms_ang": ["Li 0.218 4.372 -0.036", "Li -0.218 11.823 -0.036", "Ta 0.087 -0.040 0.086", "Ta -0.087 7.411 0.086", "O -1.073 5.857 -1.169", "O -0.470 5.846 1.355", "O 1.714 5.885 -0.237", "O 0.470 8.295 -1.524", "O 1.059 8.386 1.203", "O -1.700 8.358 0.271"]}}, "gaps_there_on_HSE06's_mesh_eV": {"HSE06": 5.16, "r2SCAN": 4.13}, "run_times": ["r²SCAN relaxation of the crystal, in VASP (10 atoms): 512 s on 32 vCPUs (AMD EPYC).", "r²SCAN relaxations along the path, in VASP, 2 runs (10 atoms): 992 to 1,566 s each on 32 vCPUs (AMD EPYC).", "HSE06 single point at the peak, in VASP (10 atoms): 1,117 s on 32 vCPUs (AMD EPYC).", "r²SCAN single point at the peak, in VASP (10 atoms): 29 s on 32 vCPUs (AMD EPYC).", "r²SCAN phonons and stiffness of the unstrained crystal, in VASP (20 atoms): 1,441 s on 32 vCPUs (AMD EPYC).", "r²SCAN phonons and stiffness of the strained crystal, in VASP, 3 runs (20 atoms): 3,136 to 3,802 s each on 32 vCPUs (AMD EPYC).", "PBEsol relaxation of the crystal, in VASP (10 atoms): 180 s on 32 vCPUs (AMD EPYC).", "PBEsol relaxations along the path, in VASP, 2 runs (10 atoms): 370 to 1,338 s each on 32 vCPUs (AMD EPYC).", "RPBE relaxation of the crystal, in VASP (10 atoms): 203 s on 32 vCPUs (AMD EPYC).", "RPBE relaxations along the path, in VASP, 2 runs (10 atoms): 604 to 1,227 s each on 32 vCPUs (AMD EPYC, Intel Xeon)."]}